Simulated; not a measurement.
{"material": "Cmce Ba₅Sb₄(001) on I4/mmm OsAl₂(001)", "family": "junctions of semiconductors and insulators", "design": {"substrate": "OsAl2", "film": "Ba5Sb4", "fit": 1}, "method": "One abrupt interface between two stoichiometric slabs in vacuum, at 0 K, with the film strained to the substrate. Indices are on the axes of each space group's standard setting. Each crystal was relaxed beforehand in r²SCAN+rVV10 in VASP. The learned potential PET-MAD ranked its faces and endings, and with D3 chose the arrangement, and but for magnetic metals and some other magnets set the film's thinning and inner displacements and each slab's far face, which DFT holds as they are. r²SCAN+rVV10 in our DFT code (PAW, 480 eV, dipole correction) relaxed up to 6 Å on each side of the interface, and the same atoms of each slab alone, for up to three pairs of endings. The values are those of the pair with the highest work of separation less the cost of its two cuts, which is the potential's less what the bare slabs gain in DFT. Band edges are those of the unstrained bulk crystals in HSE06, plus any spin–orbit shift from r²SCAN in VASP, lined up by the atoms' potentials in each slab's middle, and followed to the interface along any field there.", "check_against_measurements": {"summary": "The valence offsets were compared with published measurements on 103 pairs, whatever face was measured, and the conduction offsets on 40, many of them derived from measured gaps. They were 0.91 and 0.93 eV off (root mean square). Half of the valence offsets were within 0.38 eV, but 19 missed by over 1 eV, and the worst by 3.9 eV. Sorted afterwards, those with a face that is said to be made neutral by a partly filled plane, or with a warning of a field, did no better than predicting no change, and those with a gap of over 6 eV were about 1.2 eV off. The work and the dipole are unchecked. About a fifth of the library was added after this comparison: most of its magnets, ordered alloys and semimetals, every crystal of over 24 atoms, and those with Pr, Nd or a noble gas.", "properties": {"valence offset": {"bar": "missed, with a mean error in a change of 0.92 eV, against a bar of 0.35 and 1.76 for predicting no change", "least_change_taken_as_resolved": "0.95 eV"}, "conduction offset": {"bar": "missed, with a mean error in a change of 0.70 eV, against a bar of 0.35 and 1.42 for predicting no change", "least_change_taken_as_resolved": "0.95 eV"}}}, "known_limit": "Our DFT code often warns that a k-mesh, which is shifted off Γ, lacks the crystal's symmetry. For 107 bulk crystals with that warning, the HSE06 gaps were within 0.1 eV of VASP's. Its effect on the slabs is untested.", "warnings": ["Nothing tests how far the two crystals would react in time, or whether this interface could be grown. Other faces, endings or oxygen contents can give very different values."], "caution": "Some of these results are doubtful; see the notes after them.", "substrate": {"formula": "OsAl2", "space_group": "I4/mmm", "lattice_lengths_A": [3.149, 3.149, 8.285], "face": "(001)", "cells_in_the_ending": 1, "outer_planes_before_relaxing": "Al, Os at 1.3 Å, Al at 2.7 Å", "on_the_relaxed_bare_face": "each element's outermost atom lies at a depth of 0.0 Å for Al and 1.3 Å for Os", "hse06_gap_eV": 1.03, "r2scan_rvv10_gap_without_spin_orbit_coupling_eV": 0.5, "spin_orbit_coupling_included": true, "bare_ionisation_energy_eV": 3.93, "bare_electron_affinity_eV": 2.9}, "film": {"formula": "Ba5Sb4", "space_group": "Cmce", "lattice_lengths_A": [17.812, 9.064, 9.107], "face": "(001)", "cells_in_the_ending": 1, "outer_planes_before_relaxing": "Ba₂, Sb at 0.5 Å, BaSb₂ at 1.5 Å, Sb at 2.5 Å", "on_the_relaxed_bare_face": "each element's outermost atom lies at a depth of 0.0 Å for Ba and 0.5 Å for Sb", "note": "The lattice lengths are the unstrained crystal's, and the bare levels the strained film's.", "hse06_gap_eV": 0.71, "r2scan_rvv10_gap_without_spin_orbit_coupling_eV": 0.46, "spin_orbit_coupling_included": true, "bare_ionisation_energy_eV": 2.39, "bare_electron_affinity_eV": 1.68}, "fit": "1 cell of Ba₅Sb₄(001) on 8 of OsAl₂(001), with [010] along [110], in 79.3 Å² and 189 atoms; the film is strained by +0.0% and −1.7% in the plane and +0.8% along its normal", "values": {"valence_offset_eV": 0.17, "conduction_offset_eV": -0.15, "work_of_separation_J_per_m2": 1.11, "shortest_distance_across_A": 2.7, "interface_dipole_eV": -1.37, "alignment": "straddling (type I), with the lower conduction edge in Ba₅Sb₄ and the higher valence edge in Ba₅Sb₄"}, "standard_errors": {}, "definitions": {"valence_offset_eV": "The film's valence edge less the substrate's.", "conduction_offset_eV": "The film's conduction edge less the substrate's.", "work_of_separation_J_per_m2": "The energy to part the interface into two relaxed slabs, with the film still strained.", "shortest_distance_across_A": "The shortest distance between an atom of the substrate and one of the film.", "interface_dipole_eV": "How far joining raises the film's levels against the substrate's, from where a common vacuum level puts them."}, "search": ["the learned potential PET-MAD, with D3's dispersion, relaxed 32 placings, and has a work of separation of 1.15 J/m² for this one", "OsAl₂ ends, before relaxing and in one cell of its face, in Al, Os at 1.3 Å, Al at 2.7 Å", "Ba₅Sb₄ ends, before relaxing and in one cell of its face, in Ba₂, Sb at 0.5 Å, BaSb₂ at 1.5 Å, Sb at 2.5 Å"], "other_endings": [], "bonding": "shortest distance across 2.70 Å (Sb–Al, the film's atom first); contacts within 1.17 times their covalent radii and 0.7 Å of both atoms' shortest: Sb–Al 6.3 per nm² at 2.70–3.04 Å, Sb–Os 1.3 per nm² at 3.14 Å, Ba–Al 12.6 per nm² at 3.35–3.75 Å, Ba–Os 2.5 per nm² at 3.86 Å", "structure": {"cell_A": [[-6.298, 6.298, 0.0], [-3.149, -9.447, 0.0], [0.0, 0.0, 60.48]], "symbols": "Al Os Al Al Os Al Al Os Al Al Os Al Al Os Al Al Os Al Al Os Al Al Os Al Al Os Al Al Os Al Al Os Al Al Os Al Al Os Al Al Os Al Al Os Al Al Os Al Al Os Al Al Os Al Al Os Al Al Os Al Al Os Al Al Os Al Al Os Al Al Os Al Al Os Al Al Os Al Al Os Al Al Os Al Al Os Al Al Os Al Al Os Al Al Os Al Al Os Al Al Os Al Al Os Al Al Os Al Al Os Al Al Os Al Al Os Al Al Os Al Al Os Al Al Os Al Al Os Al Al Os Al Al Os Al Al Os Al Al Os Al Al Os Al Ba Ba Sb Ba Sb Sb Sb Ba Ba Ba Ba Sb Ba Sb Sb Sb Ba Ba Ba Ba Sb Ba Sb Sb Sb Ba Ba Ba Ba Sb Ba Sb Sb Sb Ba Ba Ba Ba Sb Ba Sb Sb Sb Ba Ba", "substrate_atoms": 144, "positions_from_the_learned_potential_A": [[-6.29, -3.15, 7.16], [-4.72, -1.57, 8.47], [-6.29, -3.15, 9.8], [-4.72, -1.57, 11.27], [-6.3, -3.15, 12.58], [-4.72, -1.57, 13.92], [-6.3, -3.15, 15.38], [-4.72, -1.57, 16.72], [-6.3, -3.15, 18.06], [-4.72, -1.57, 19.53], [-6.3, -3.15, 20.86], [-4.72, -1.57, 22.2], [-6.3, -3.15, 23.67], [-4.72, -1.57, 25.01], [-6.3, -3.16, 26.32], [-4.75, -1.58, 27.8], [-6.29, -3.13, 29.21], [-4.64, -1.43, 30.46], [-6.29, 0.0, 7.16], [-4.72, 1.57, 8.47], [-6.29, 0.0, 9.8], [-4.72, 1.58, 11.27], [-6.3, 0.0, 12.58], [-4.72, 1.57, 13.92], [-6.3, 0.0, 15.38], [-4.72, 1.57, 16.72], [-6.3, 0.0, 18.06], [-4.72, 1.57, 19.53], [-6.3, 0.0, 20.86], [-4.72, 1.57, 22.2], [-6.3, 0.0, 23.67], [-4.72, 1.57, 25.01], [-6.29, 0.02, 26.33], [-4.73, 1.62, 27.85], [-6.31, 0.01, 29.08], [-4.67, 1.41, 30.55], [-6.29, 3.15, 7.16], [-7.87, -4.72, 8.47], [-6.29, 3.15, 9.8], [-7.87, -4.72, 11.27], [-6.3, 3.15, 12.58], [-7.87, -4.72, 13.92], [-6.3, 3.15, 15.38], [-7.87, -4.72, 16.72], [-6.3, 3.15, 18.06], [-7.87, -4.72, 19.53], [-6.3, 3.15, 20.86], [-7.87, -4.72, 22.2], [-6.3, 3.15, 23.67], [-7.87, -4.72, 25.01], [-6.28, 3.15, 26.31], [-4.7, 4.7, 27.87], [-6.32, 3.14, 29.22], [-4.73, 4.73, 30.51], [-3.14, -6.3, 7.16], [-7.87, 1.57, 8.47], [-3.15, -6.3, 9.8], [-7.87, 1.58, 11.27], [-3.15, -6.3, 12.58], [-7.87, 1.57, 13.92], [-3.15, -6.3, 15.38], [-7.87, 1.57, 16.72], [-3.15, -6.3, 18.06], [-7.87, 1.57, 19.53], [-3.15, -6.3, 20.86], [-7.87, 1.57, 22.2], [-3.15, -6.3, 23.67], [-7.87, 1.57, 25.01], [-3.15, -6.29, 26.33], [-7.86, 1.6, 27.81], [-3.15, -6.32, 29.0], [-1.72, -4.8, 30.48], [-3.14, -3.15, 7.16], [-1.57, -1.57, 8.47], [-3.15, -3.15, 9.8], [-1.57, -1.57, 11.27], [-3.15, -3.15, 12.58], [-1.57, -1.57, 13.92], [-3.15, -3.15, 15.38], [-1.57, -1.57, 16.72], [-3.15, -3.15, 18.06], [-1.57, -1.57, 19.53], [-3.15, -3.15, 20.86], [-1.57, -1.57, 22.2], [-3.15, -3.15, 23.67], [-1.57, -1.57, 25.01], [-3.16, -3.16, 26.33], [-1.55, -1.61, 27.79], [-3.17, -3.14, 29.07], [-1.65, -1.54, 30.43], [-3.14, 0.0, 7.16], [-4.72, -7.87, 8.47], [-3.15, 0.0, 9.8], [-4.72, -7.87, 11.27], [-3.15, 0.0, 12.58], [-4.72, -7.87, 13.92], [-3.15, 0.0, 15.38], [-4.72, -7.87, 16.72], [-3.15, 0.0, 18.06], [-4.72, -7.87, 19.53], [-3.15, 0.0, 20.86], [-4.72, -7.87, 22.2], [-3.15, 0.0, 23.67], [-4.72, -7.87, 25.01], [-3.16, -0.0, 26.33], [-4.75, -7.85, 27.77], [-3.13, 0.0, 29.0], [-1.55, 1.55, 30.39], [-6.29, -6.3, 7.16], [-4.72, -4.72, 8.47], [-6.29, -6.3, 9.8], [-4.72, -4.72, 11.27], [-6.3, -6.3, 12.58], [-4.72, -4.72, 13.92], [-6.3, -6.3, 15.38], [-4.72, -4.72, 16.72], [-6.3, -6.3, 18.06], [-4.72, -4.72, 19.53], [-6.3, -6.3, 20.86], [-4.72, -4.72, 22.2], [-6.3, -6.3, 23.67], [-4.72, -4.72, 25.01], [-6.31, -6.29, 26.31], [-4.77, -4.72, 27.85], [-3.14, 3.13, 29.25], [-4.56, -4.78, 30.54], [-9.44, -3.15, 7.16], [-7.87, -1.57, 8.47], [-9.44, -3.15, 9.8], [-7.87, -1.57, 11.27], [-9.45, -3.15, 12.58], [-7.87, -1.57, 13.92], [-9.45, -3.15, 15.38], [-7.87, -1.57, 16.72], [-9.45, -3.15, 18.06], [-7.87, -1.57, 19.53], [-9.45, -3.15, 20.86], [-7.87, -1.57, 22.2], [-9.45, -3.15, 23.67], [-7.87, -1.57, 25.01], [-9.44, -3.16, 26.32], [-7.84, -1.6, 27.79], [-6.3, 6.3, 29.07], [-7.92, -1.5, 30.43], [-1.93, -1.9, 53.32], [-7.5, -1.16, 53.32], [-7.88, -4.65, 52.92], [-5.46, -7.07, 52.05], [-2.82, -4.83, 52.03], [-4.56, -0.28, 52.04], [-9.31, -3.23, 50.86], [-5.57, -3.3, 50.43], [-6.09, 2.47, 50.42], [-2.5, -6.41, 48.92], [-2.98, -0.6, 48.92], [-6.09, -6.44, 48.48], [-8.54, -4.0, 47.43], [-1.6, -3.36, 47.43], [-6.04, -1.49, 47.43], [-4.71, -7.86, 46.38], [-5.16, 1.52, 45.9], [-4.62, -4.24, 45.9], [-2.01, -1.63, 44.37], [-7.77, -1.1, 44.37], [-7.84, -4.71, 43.88], [-5.39, -7.15, 42.84], [-2.89, -4.64, 42.84], [-4.74, -0.21, 42.84], [-9.24, -3.29, 41.79], [-5.63, -3.23, 41.3], [-6.16, 2.54, 41.31], [-2.48, -6.38, 39.79], [-3.02, -0.61, 39.78], [-6.09, -6.44, 39.3], [-8.54, -4.0, 38.25], [-1.6, -3.36, 38.25], [-6.04, -1.49, 38.25], [-4.71, -7.86, 37.2], [-5.11, 1.57, 36.84], [-4.67, -4.29, 36.83], [-2.12, -1.36, 35.31], [-8.04, -1.0, 35.32], [-7.81, -4.75, 35.19], [-5.65, -6.93, 33.51], [-3.15, -4.68, 33.25], [-4.76, 0.02, 33.27], [-3.29, -9.31, 32.28], [-6.1, -3.0, 32.95], [-6.44, 2.97, 32.98]], "relaxed_positions_A": [[-6.29, -3.15, 7.16], [-4.72, -1.57, 8.47], [-6.29, -3.15, 9.8], [-4.72, -1.57, 11.27], [-6.3, -3.15, 12.58], [-4.72, -1.57, 13.92], [-6.3, -3.15, 15.38], [-4.72, -1.57, 16.72], [-6.3, -3.15, 18.06], [-4.72, -1.57, 19.53], [-6.3, -3.15, 20.86], [-4.72, -1.57, 22.2], [-6.3, -3.15, 23.67], [-4.72, -1.57, 25.01], [-6.3, -3.16, 26.34], [-4.76, -1.59, 27.83], [-6.28, -3.15, 29.23], [-4.64, -1.43, 30.54], [-6.29, 0.0, 7.16], [-4.72, 1.57, 8.47], [-6.29, 0.0, 9.8], [-4.72, 1.58, 11.27], [-6.3, 0.0, 12.58], [-4.72, 1.57, 13.92], [-6.3, 0.0, 15.38], [-4.72, 1.57, 16.72], [-6.3, 0.0, 18.06], [-4.72, 1.57, 19.53], [-6.3, 0.0, 20.86], [-4.72, 1.57, 22.2], [-6.3, 0.0, 23.67], [-4.72, 1.57, 25.01], [-6.3, 0.01, 26.36], [-4.73, 1.6, 27.83], [-6.31, 0.02, 29.08], [-4.65, 1.48, 30.55], [-6.29, 3.15, 7.16], [-7.87, -4.72, 8.47], [-6.29, 3.15, 9.8], [-7.87, -4.72, 11.27], [-6.3, 3.15, 12.58], [-7.87, -4.72, 13.92], [-6.3, 3.15, 15.38], [-7.87, -4.72, 16.72], [-6.3, 3.15, 18.06], [-7.87, -4.72, 19.53], [-6.3, 3.15, 20.86], [-7.87, -4.72, 22.2], [-6.3, 3.15, 23.67], [-7.87, -4.72, 25.01], [-6.28, 3.15, 26.35], [-4.71, 4.72, 27.9], [-6.3, 3.13, 29.21], [-4.63, 4.62, 30.61], [-3.14, -6.3, 7.16], [-7.87, 1.57, 8.47], [-3.15, -6.3, 9.8], [-7.87, 1.58, 11.27], [-3.15, -6.3, 12.58], [-7.87, 1.57, 13.92], [-3.15, -6.3, 15.38], [-7.87, 1.57, 16.72], [-3.15, -6.3, 18.06], [-7.87, 1.57, 19.53], [-3.15, -6.3, 20.86], [-7.87, 1.57, 22.2], [-3.15, -6.3, 23.67], [-7.87, 1.57, 25.01], [-3.14, -6.29, 26.36], [-7.86, 1.61, 27.82], [-3.15, -6.3, 29.02], [-1.72, -4.8, 30.53], [-3.14, -3.15, 7.16], [-1.57, -1.57, 8.47], [-3.15, -3.15, 9.8], [-1.57, -1.57, 11.27], [-3.15, -3.15, 12.58], [-1.57, -1.57, 13.92], [-3.15, -3.15, 15.38], [-1.57, -1.57, 16.72], [-3.15, -3.15, 18.06], [-1.57, -1.57, 19.53], [-3.15, -3.15, 20.86], [-1.57, -1.57, 22.2], [-3.15, -3.15, 23.67], [-1.57, -1.57, 25.01], [-3.16, -3.15, 26.36], [-1.55, -1.6, 27.82], [-3.17, -3.14, 29.08], [-1.66, -1.54, 30.45], [-3.14, 0.0, 7.16], [-4.72, -7.87, 8.47], [-3.15, 0.0, 9.8], [-4.72, -7.87, 11.27], [-3.15, 0.0, 12.58], [-4.72, -7.87, 13.92], [-3.15, 0.0, 15.38], [-4.72, -7.87, 16.72], [-3.15, 0.0, 18.06], [-4.72, -7.87, 19.53], [-3.15, 0.0, 20.86], [-4.72, -7.87, 22.2], [-3.15, 0.0, 23.67], [-4.72, -7.87, 25.01], [-3.16, -0.01, 26.36], [-4.72, -7.88, 27.77], [-3.14, 0.0, 29.02], [-1.59, 1.6, 30.43], [-6.29, -6.3, 7.16], [-4.72, -4.72, 8.47], [-6.29, -6.3, 9.8], [-4.72, -4.72, 11.27], [-6.3, -6.3, 12.58], [-4.72, -4.72, 13.92], [-6.3, -6.3, 15.38], [-4.72, -4.72, 16.72], [-6.3, -6.3, 18.06], [-4.72, -4.72, 19.53], [-6.3, -6.3, 20.86], [-4.72, -4.72, 22.2], [-6.3, -6.3, 23.67], [-4.72, -4.72, 25.01], [-6.31, -6.29, 26.36], [-4.75, -4.71, 27.84], [-3.12, 3.12, 29.1], [-4.63, -4.79, 30.56], [-9.44, -3.15, 7.16], [-7.87, -1.57, 8.47], [-9.44, -3.15, 9.8], [-7.87, -1.57, 11.27], [-9.45, -3.15, 12.58], [-7.87, -1.57, 13.92], [-9.45, -3.15, 15.38], [-7.87, -1.57, 16.72], [-9.45, -3.15, 18.06], [-7.87, -1.57, 19.53], [-9.45, -3.15, 20.86], [-7.87, -1.57, 22.2], [-9.45, -3.15, 23.67], [-7.87, -1.57, 25.01], [-9.43, -3.16, 26.36], [-7.84, -1.6, 27.82], [-6.3, 6.3, 29.11], [-7.91, -1.49, 30.45], [-2.02, -1.86, 53.47], [-7.58, -1.12, 53.47], [-7.97, -4.62, 53.07], [-5.55, -7.04, 52.2], [-2.9, -4.8, 52.18], [-4.65, -0.24, 52.19], [-9.4, -3.2, 51.01], [-5.66, -3.27, 50.58], [-6.17, 2.5, 50.57], [-2.59, -6.38, 49.07], [-3.07, -0.57, 49.07], [-6.18, -6.4, 48.63], [-8.63, -3.97, 47.58], [-1.69, -3.33, 47.58], [-6.13, -1.46, 47.58], [-4.79, -7.83, 46.53], [-5.25, 1.56, 46.05], [-4.71, -4.21, 46.05], [-2.1, -1.59, 44.52], [-7.86, -1.06, 44.52], [-7.93, -4.68, 44.04], [-5.48, -7.12, 42.99], [-2.98, -4.61, 42.99], [-4.83, -0.18, 42.99], [-9.33, -3.26, 41.94], [-5.72, -3.2, 41.46], [-6.25, 2.57, 41.46], [-2.57, -6.34, 39.94], [-3.11, -0.57, 39.93], [-6.18, -6.4, 39.45], [-8.63, -3.97, 38.4], [-1.69, -3.33, 38.4], [-6.13, -1.46, 38.4], [-4.79, -7.83, 37.35], [-5.19, 1.59, 36.93], [-4.74, -4.26, 36.93], [-2.15, -1.33, 35.38], [-8.15, -0.98, 35.42], [-7.88, -4.73, 35.37], [-5.75, -6.83, 33.5], [-3.16, -4.63, 33.26], [-4.78, -0.0, 33.2], [-3.34, -9.26, 32.24], [-6.17, -3.02, 33.08], [-6.42, 3.0, 33.07]], "largest_force_eV_per_A": 0.041}, "notes_on_the_results": {"warnings": ["The slab of OsAl₂ carries a field, by which its levels are put 0.20 eV higher at the interface than in its middle. The values are less sure for that.", "Alone, the slab of OsAl₂ has states deep in its gap, as a face that isn't fully reconstructed does. Its bare levels, the dipole and the work may therefore be far from a real surface's, and so may the line-up where the crystals hardly bond.", "The joined cell has next to no gap in r²SCAN, so the offsets depend on how the states there are filled.", "The crystals have begun to react or mix, and the values include that. These atoms have lost at least half of their shortest bonds to their own crystal, and are bonded to the other: 1 Sb of Ba₅Sb₄ (from Sb to Al)."]}, "run_times": ["structure search with the learned potential PET-MAD and D3 (189 atoms): 250 s on 16 vCPUs (AMD EPYC).", "r²SCAN+rVV10 potentials and edges of a bulk crystal in our DFT code, 2 runs (3 to 18 atoms): 3 to 13 s each on 16 vCPUs (AMD EPYC).", "HSE06 band edges of a bulk crystal in our DFT code, 2 runs (3 to 18 atoms): 5 to 25 s each on 16 vCPUs (AMD EPYC).", "r²SCAN+rVV10 relaxation of a slab in our DFT code, 3 runs (45 to 189 atoms): 40 to 453 s each on 16 vCPUs (AMD EPYC).", "r²SCAN+rVV10 single point of a slab in our DFT code (189 atoms): 255 s on 60 vCPUs (Intel Xeon).", "r²SCAN+rVV10 single point of a slab in our DFT code, 2 runs (45 to 144 atoms): 46 to 154 s each on 16 vCPUs (AMD EPYC)."]}